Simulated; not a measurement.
{"formula": "Cm6TeO12", "space_group": "R-3", "property": "altermagnetism and spin splitting", "method": {"name": "r²SCAN", "program": "dft", "known_error": "Its classing of a given order agreed with a second analysis for all 137 antiferromagnets in our tests, so it is as sure as the calculated order and structure."}, "notes": ["These values belong to the calculated collinear order, which may well not be the real one, and another order would have others.", "The values leave out spin–orbit coupling.", "The remaining notes are on the crystal's structure and ground state.", "Nearly all the compounds of Cm from which the hull is built are copies of like elements' compounds, so a missing competing phase is likelier than usual.", "The gap in r²SCAN is typically 20 to 30% too narrow, by our tests.", "With spin–orbit coupling a gap in r²SCAN is usually too narrow, so it needn't be nearer the real one than the gap without.", "r²SCAN can choose the wrong magnetic order, or give one to a crystal that really has none."], "caution": "The crystal's structure or ground state is in some doubt; see the notes after the results.", "values": {"is_altermagnet": false, "largest_spin_moment_within_a_sphere_μB": 6.3}, "structure": {"cell": {"a": 10.102, "c": 9.637}, "sites": [["Cm", "18f", 0.0456, 0.2554, 0.6456], ["Te", "3a", 0, 0, 0], ["O", "18f", 0.0364, 0.225, 0.4029], ["O", "18f", 0.0404, 0.1801, 0.8909]], "relaxed_in": "r²SCAN", "starting_structure": "a guess, made by putting other elements into another crystal's structure, with its cell estimated from like compounds, by learned potentials and a fit to DFT's volumes"}, "ground_state": {"method": "r²SCAN", "program": "dft", "energy_above_hull_meV_per_atom": 0, "magnetic_order": "antiferromagnetic"}, "notes_on_the_results": {"notes": ["In the calculated order, spins are opposed in 2/3 of the Cm–Cm pairs at 3.68 Å and in 2/3 at 3.72 Å. The real crystal's pattern can be another.", "It isn't an altermagnet, since a translation takes one spin's atoms to the other's, which makes the two spins' bands the same at every k-point. None of the orders that were searched is one.", "The remaining notes are on the crystal's structure and ground state.", "The ground state's band edges weren't searched for again with spin–orbit coupling, so its gap with that may be too wide."]}}